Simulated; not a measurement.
{"property": "how strain changes a point defect's energies", "host": "zinc-blende BN", "formula": "BN", "defect": "C on a site of B paired with Si on a site of B", "symbol": "C_B–Si_B", "method": "Plane-wave PAW DFT, in a supercell of 256 sites with one k-point away from Γ, Gaussian smearing of 0.01 eV and no symmetry, at 0 K and without vibrations, dispersion or spin–orbit coupling. Each charge starts from its own lowest site, structure and spin, which a search of many sites, rebonded shapes and random moves had found in r²SCAN and HSE06, without strain and with an older build. Other low shapes or spins were tried again here, and any that came lower was taken. HSE06 relaxed the atoms to 0.005 eV/Å without strain, and to 0.01 at each strain of the series. DD-r²SCAN and r²SCAN each moved the atoms again, without strain. Each method has its own lattice and elastic constants, and its cutoff's middle is 510 eV in HSE06, 570 eV in DD-r²SCAN and 570 eV in r²SCAN. DD-r²SCAN is a dielectric-dependent global hybrid on r²SCAN, whose 22.4% of exact exchange is the inverse of r²SCAN's optical permittivity. G₀W₀ gives only the slope of the host's gap, on r²SCAN's orbitals and lattice and among 6×6×6 k-points. Each relaxed cell was searched for lower electronic states. A strained one starts from the unstrained structure and magnetic order, so another form may come lower under strain. Dipoles come from the stress less the perfect supercell's, averaged over the defect's own symmetry. Charged formation energies have Kumagai and Oba's correction, with r²SCAN's static permittivity and its slope in the strain. Their dipoles take the band edge's own slope, in place of the program's estimated offset.", "known_error": "Against measurements, and as a share of their mean size, HSE06 missed the volumes of 12 dopants in Si, Ge, GaAs and diamond by 20% on average, the pressure shifts of 16 levels in Si, Ge, GaAs and InP by 19%, and the traceless dipoles of 6 defects in Si and diamond by 26%, with every clear sign right. Most of those levels' shifts are largely the band's own. No other host was checked, and so no oxide or nitride.", "definitions": "Strain and stress are positive in tension. The conventional cell's a lies along x and its b in the plane of x and y, and tensors are listed as xx, yy, zz, yz, xz and xy. The elastic dipole is minus the formation energy's slope in the strain, with the atoms' chemical potentials fixed. The relaxation volume is that energy's slope in the pressure, where 1 Å³ is 6.24 meV/GPa. It's the crystal's change of volume at a fixed number of sites. An atom's listed neighbours are only its nearest, and may leave out bonds that are over about a tenth longer. A charged defect's values depend on where its electrons go, and have the Fermi level tied to the valence band's top unless they name the conduction band. Where a strain splits either edge, dipoles and slopes take its mean, while the series takes the highest valence state and the lowest conduction one. Under biaxial strain the crystal is a film on the named plane with a free face, and under uniaxial stress a bar along the named direction with free sides, both by linear elasticity. Slopes are for the printed orientation under each equivalent plane or direction. The series takes at each sign the one that lowers the energy most, as if the defect could turn. Each charge is oriented and turned by itself, so the difference of two charges' printed slopes needn't be a level's.", "notes": ["At the charge +2: In the search this pair lay above its separated parts at every Fermi level, so it isn't bound, and would last only while they can't move."], "host_crystal": {"space_group": "F-43m", "a_b_c_Å": {"HSE06": [3.596, 3.596, 3.596], "DD-r²SCAN": [3.592, 3.592, 3.592], "r²SCAN": [3.61, 3.61, 3.61]}, "volume_per_atom_Å3": {"HSE06": 5.81, "DD-r²SCAN": 5.79, "r²SCAN": 5.88}, "bulk_modulus_GPa": {"HSE06": 404, "DD-r²SCAN": 411, "r²SCAN": 390}, "elastic_constants_in_HSE06_GPa": {"C11": 841, "C12": 186, "C44": 482}, "band_gap_eV": {"HSE06": 5.8, "DD-r²SCAN": 6.7, "r²SCAN": 5.0}, "gap_under_pressure_meV_per_GPa": {"HSE06": 3.3, "DD-r²SCAN": 3.8, "r²SCAN": 3.3, "G₀W₀": 5.0}, "dipole_to_add_per_unit_charge_for_the_conduction_band_in_HSE06_eV": [1.3, 1.3, 1.3, 0.0, 0.0, 0.0]}, "states": [{"charge": 2, "net_spin_μB": 0, "structure_in_HSE06": {"point_group_within_0.04_Å": "m", "in_words": "One Si has 4 N at 1.67 to 1.71 Å, and lies on a site of B, which in the perfect crystal has 4 neighbours at a mean 1.56 Å. One C has 4 N at 1.47 to 1.50 Å, and lies on a site of B, which in the perfect crystal has 4 neighbours at a mean 1.56 Å.", "nearest_atoms_Å": ["Si 0.92 -0.92 -0.01", "C -0.93 0.93 0.01", "N -1.77 1.77 0.87", "N -0.09 0.09 0.92", "N -0.03 1.76 -0.86", "N -1.76 0.03 -0.86", "N 1.88 -1.88 0.98", "N -0.06 -1.88 -0.96", "N 1.88 0.06 -0.96"]}, "Bader_charges_and_volumes_in_HSE06": "Si +3.20 e and 2.7 Å³; C +1.16 e and 3.8 Å³; the perfect host's B +2.24 e and 1.5 Å³; the perfect host's N -2.24 e and 10.1 Å³", "elastic_dipole_eV": {"HSE06": [15.3, 15.3, 14.2, -0.4, 0.4, -0.3], "DD-r²SCAN": [15.4, 15.4, 14.2, -0.3, 0.3, -0.3], "r²SCAN": [15.4, 15.4, 14.4, -0.3, 0.3, -0.2]}, "relaxation_volume_Å3": {"HSE06": 5.9, "DD-r²SCAN": 5.9, "r²SCAN": 6.2}, "relaxation_volume_with_the_Fermi_level_at_the_conduction_band_Å3": {"HSE06": 7.0, "DD-r²SCAN": 7.1, "r²SCAN": 7.3}, "slopes_of_the_formation_energy": {"meV_per_%_of_biaxial_strain": {"(0 0 1)": {"HSE06": -244, "DD-r²SCAN": -246, "r²SCAN": -248}, "(0 1 0), (1 0 0)": {"HSE06": -228, "DD-r²SCAN": -230, "r²SCAN": -233}}, "meV_per_%_of_strain_under_uniaxial_stress": {"[1 1 0]": {"HSE06": -120, "DD-r²SCAN": -121, "r²SCAN": -122}, "[1 -1 0]": {"HSE06": -127, "DD-r²SCAN": -127, "r²SCAN": -127}, "[1 0 -1], [0 1 1]": {"HSE06": -111, "DD-r²SCAN": -113, "r²SCAN": -114}, "[0 1 -1], [1 0 1]": {"HSE06": -118, "DD-r²SCAN": -119, "r²SCAN": -120}}}}, {"charge": 0, "net_spin_μB": 0, "structure_in_HSE06": {"point_group_within_0.04_Å": "m", "in_words": "One C has 3 N at 1.48 to 1.51 Å and 1 Si at 1.87 Å, and lies 0.64 Å from a site of B, which in the perfect crystal has 4 neighbours at a mean 1.56 Å. One Si has 4 N at 1.69 to 1.77 Å and 1 C at 1.87 Å, and lies 0.17 Å from a site of B, which in the perfect crystal has 4 neighbours at a mean 1.56 Å.", "nearest_atoms_Å": ["C 0.66 0.66 0.12", "Si -0.66 -0.66 -0.12", "N 1.90 0.12 0.71", "N 0.12 1.90 0.71", "N 0.23 0.23 -1.27", "N 0.22 -1.78 0.79", "N -1.78 0.22 0.79", "N -1.68 -1.68 -1.13"]}, "Bader_charges_and_volumes_in_HSE06": "C +0.35 e and 5.2 Å³; Si +3.19 e and 2.6 Å³", "elastic_dipole_eV": {"HSE06": [18.3, 18.3, 24.4, -10.5, -10.5, 2.0], "DD-r²SCAN": [18.5, 18.5, 24.9, -10.8, -10.8, 2.1], "r²SCAN": [18.1, 18.1, 24.5, -10.4, -10.4, 2.0]}, "relaxation_volume_Å3": {"HSE06": 8.1, "DD-r²SCAN": 8.1, "r²SCAN": 8.3}, "slopes_of_the_formation_energy": {"meV_per_%_of_biaxial_strain": {"(0 0 1)": {"HSE06": -259, "DD-r²SCAN": -263, "r²SCAN": -258}, "(0 1 0), (1 0 0)": {"HSE06": -346, "DD-r²SCAN": -354, "r²SCAN": -350}}, "meV_per_%_of_strain_under_uniaxial_stress": {"[1 1 0]": {"HSE06": -151, "DD-r²SCAN": -153, "r²SCAN": -150}, "[1 -1 0]": {"HSE06": -111, "DD-r²SCAN": -112, "r²SCAN": -110}, "[1 0 -1], [0 1 -1]": {"HSE06": -279, "DD-r²SCAN": -286, "r²SCAN": -279}, "[0 1 1], [1 0 1]": {"HSE06": -71, "DD-r²SCAN": -72, "r²SCAN": -73}}}}], "levels": [{"transition": "(+2/0)", "above_the_valence_band_eV": {"HSE06": 3.81, "DD-r²SCAN": 4.24, "r²SCAN": 3.17}, "growth_of_its_distance_from_the_valence_band_meV_per_GPa": {"HSE06": 7, "DD-r²SCAN": 7, "r²SCAN": 7}, "growth_of_its_distance_from_the_conduction_band_meV_per_GPa": {"HSE06": -3, "DD-r²SCAN": -3, "r²SCAN": -3}}], "agreement_of_the_methods": "Each of the defect's volumes and slopes has 3 methods. Of the 16 that aren't close to zero, they agree on every sign, and their range is a median 2% of the largest size. They agree on the order of the charges' volumes.", "series_in_HSE06": {"hydrostatic_pressure": {"volume_change_%": [-1.5, 0.0, 1.5], "pressure_GPa": [6.24, 0.0, -5.89], "band_gap_eV": [5.824, 5.805, 5.784], "charge_+2": {"change_in_formation_energy_meV": [230, 0, -222], "the_same_at_the_conduction_band_meV": [268, 0, -263], "mean_distance_from_Si_to_its_4_nearest_N_Å": [1.674, 1.681, 1.687], "mean_distance_from_C_to_its_4_nearest_N_Å": [1.486, 1.492, 1.499]}, "charge_0": {"change_in_formation_energy_meV": [309, 0, -302], "mean_distance_from_C_to_its_3_nearest_N_Å": [1.482, 1.489, 1.496], "mean_distance_from_Si_to_its_4_nearest_N_Å": [1.706, 1.714, 1.721]}, "(+2/0)_above_the_valence_band_eV": [3.852, 3.813, 3.773]}, "biaxial_strain_on_(0 0 1)_unless_another_is_named": {"strain_%": [-2.0, -1.0, 0.0, 1.0, 2.0], "stress_GPa": [-20.32, -9.8, 0.0, 9.12, 17.6], "volume_change_per_unit_strain": 1.56, "band_gap_eV": [5.566, 5.687, 5.805, 5.522, 5.257], "rise_of_the_valence_top_beyond_its_mean_slope_meV": [110, 52, 0, 95, 186], "what_spin–orbit_coupling_would_add_to_that_rise_meV": [-1, -1, 0, -8, -7], "charge_+2": {"plane": ["(0 1 0)", "(0 1 0)", null, "(0 0 1)", "(0 0 1)"], "change_in_formation_energy_meV": [679, 333, 0, -54, -116], "the_same_at_the_conduction_band_meV": [202, 98, 0, -619, -1211], "mean_distance_from_Si_to_its_4_nearest_N_Å": [1.667, 1.674, 1.681, 1.688, 1.695], "mean_distance_from_C_to_its_4_nearest_N_Å": [1.478, 1.485, 1.492, 1.499, 1.505]}, "charge_0": {"plane": ["(0 0 1)", "(0 0 1)", null, "(0 1 0)", "(0 1 0)"], "change_in_formation_energy_meV": [523, 260, 0, -344, -685], "mean_distance_from_C_to_its_3_nearest_N_Å": [1.477, 1.483, 1.489, 1.497, 1.505], "mean_distance_from_Si_to_its_4_nearest_N_Å": [1.7, 1.707, 1.714, 1.722, 1.73]}, "(+2/0)_above_the_valence_band_eV": [3.735, 3.776, 3.813, 3.667, 3.528]}, "uniaxial_stress_along_[1 1 0]_unless_another_is_named": {"strain_%": [-1.0, 0.0, 1.0], "stress_GPa": [-9.84, 0.0, 9.25], "volume_change_per_unit_strain": 0.79, "band_gap_eV": [5.718, 5.805, 5.655], "rise_of_the_valence_top_beyond_its_mean_slope_meV": [53, 0, 47], "what_spin–orbit_coupling_would_add_to_that_rise_meV": [-7, 0, -7], "charge_+2": {"direction": ["[1 0 -1]", null, "[1 -1 0]"], "change_in_formation_energy_meV": [219, 0, -31], "the_same_at_the_conduction_band_meV": [46, 0, -330], "mean_distance_from_Si_to_its_4_nearest_N_Å": [1.677, 1.681, 1.684], "mean_distance_from_C_to_its_4_nearest_N_Å": [1.489, 1.492, 1.495]}, "charge_0": {"direction": ["[0 1 1]", null, "[1 0 -1]"], "change_in_formation_energy_meV": [71, 0, -280], "mean_distance_from_C_to_its_3_nearest_N_Å": [1.483, 1.489, 1.491], "mean_distance_from_Si_to_its_4_nearest_N_Å": [1.71, 1.714, 1.718]}, "(+2/0)_above_the_valence_band_eV": [3.738, 3.813, 3.688]}}, "run_times": ["HSE06 relaxation and search for lower states of the perfect supercell, in the DFT code (256 atoms): 29 s on one H200.", "HSE06 relaxation and search for lower states, in the DFT code, 2 runs (256 atoms): 31 to 34 s each on one H100.", "HSE06 relaxations and searches for lower states under strain of the perfect supercell, in the DFT code (256 atoms): 44 s on one H100.", "HSE06 relaxations and searches for lower states under strain of the perfect supercell, in the DFT code, 5 runs (256 atoms): 42 to 103 s each on one H200.", "HSE06 relaxations and searches for lower states under strain, in the DFT code, 2 runs (256 atoms): 160 to 187 s each on one H100.", "r²SCAN relaxation and search for lower states of the perfect supercell, in the DFT code (256 atoms): 100 s on 8 vCPUs (AMD EPYC).", "r²SCAN relaxation, in the DFT code, 2 runs (256 atoms): 57 to 82 s each on 8 vCPUs (AMD EPYC 9755).", "DD-r²SCAN relaxation and search for lower states of the perfect supercell, in the DFT code (256 atoms): 29 s on one H200.", "DD-r²SCAN relaxation and search for lower states, in the DFT code, 2 runs (256 atoms): 34 s each on one H100.", "r²SCAN relaxation and search for lower states, in the DFT code, 2 runs (256 atoms): 142 to 178 s each on 8 vCPUs (AMD EPYC 9755)."]}